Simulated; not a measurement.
{"title": "Diffusion of Cd through Nb₂N, as an interstitial", "series": ["Cd in conducting nitrides, between the sites", "Guests in Nb₂N, between the sites"], "method": "Plane-wave PAW DFT in our DFT code, in a neutral periodic cell of the ideal crystal, of fixed size, at 0 K, with no zero-point energy or spin–orbit coupling. The learned potential PET-OMat-S 1.0 proposed starting structures, and gives none of the values. r²SCAN relaxed them with quicker settings: a 2×2×2 k-mesh, a smearing of 0.2 eV, coarser grids, larger cores for a host's late metals, and plane waves that fade out around 390 eV. r²SCAN's energies are single points at those structures, on a 6×6×6 mesh (interpolated from a coarser one) with that cutoff at 510 eV and a search for lower electronic and magnetic states, and are extrapolated from a smearing of 0.1 eV to none. PBEsol, RPBE and optB86b-vdW gave single points on the coarse mesh, with spin only where r²SCAN has moments and with those structures stretched to each one's own lattice, and take r²SCAN's correction for the mesh.", "search": "The potential found 22 forms and tried 81 paths between them. r²SCAN then made 23 relaxations, screened the saddles that could matter by single points, and made 18 climbing-image elastic bands, from bent starts. No saddle's vibrations were calculated. The search lets the guest push out a host atom that stays near, but adds no other defect to the ideal crystal. This is diffusion through the perfect lattice, while in a real film grain boundaries are often much faster.", "definitions": "The migration barrier is the highest saddle of the lowest path found on which the guest can travel without end, over the defect's lowest form. The highest saddle over the guest's own element is the solution energy plus the barrier. The guest comes from hexagonal close-packed Cd. A relaxation volume is by how much the defect would swell the crystal at a fixed shape (which the bulk modulus also assumes), and directions are on the conventional cell's three axes.", "known_errors": "Interstitials' barriers in compounds haven't been checked against measurements. In tests, a final mesh 1.6 times as dense moved 9 barriers by 0.01 eV on average (0.4% of their size, and 0.03 eV at most), and 21 vacancies' formation energies by 0.03 eV on average (1.4% of their size, and 0.13 eV at most). Cells of twice the size moved 14 barriers by 0.09 eV on average (3.0% of their size, and 0.39 eV at most), and 12 vacancies' formation energies by 0.07 eV on average (2.3% of their size, and 0.29 eV at most). VASP in our DFT code's place moved 7 barriers by 0.01 eV on average (0.3% of their size, and 0.02 eV at most), and 4 vacancies' formation energies by 0.01 eV on average (0.3% of their size, and 0.02 eV at most). The search can miss a lower path or form. Of 53 routes that a test searched again, twice as hard and with other potentials, 4 ended with a saddle or a resting form over 0.1 eV lower, and 2 with one that much higher, by up to 23% of the barrier. ", "host": {"name": "Nb₂N", "structure": "ε-Fe₂N type, a hexagonal metal with half its octahedral holes filled", "space_group": "P-31m (162)", "r²SCAN lattice constants, Å": [5.304, 5.304, 4.977], "r²SCAN bulk modulus, GPa": 270, "supercell": "108 sites, at least 11.72 Å from their images", "formation energy, eV per atom": {"r²SCAN": -1.05, "PBEsol": -1.07, "RPBE": -0.81, "optB86b-vdW": -1.05}, "r²SCAN mean Bader charges, e": {"Nb": 0.89, "N": -1.78}, "r²SCAN chemical potentials, in eV from the pure elements'": {"Nb-rich": {"Nb": 0.0, "N": -3.15}, "N-rich": {"Nb": -1.58, "N": 0.0}}}, "values": {"migration barrier, eV": {"r²SCAN": 1.62, "PBEsol": 1.39, "RPBE": 1.48, "optB86b-vdW": 1.36}, "solution energy, eV": {"r²SCAN": 7.32, "PBEsol": 7.42, "RPBE": 7.36, "optB86b-vdW": 7.25}, "highest saddle over the guest's own element, eV": {"r²SCAN": 8.94, "PBEsol": 8.81, "RPBE": 8.84, "optB86b-vdW": 8.61}, "directions": "That barrier is for travel within the (0 0 1) plane or any equivalent.", "migration barrier in all three dimensions (an upper bound), eV": {"r²SCAN": 3.07, "PBEsol": 3.13, "RPBE": 2.83, "optB86b-vdW": 3.02}, "agreement": "r²SCAN, PBEsol, RPBE and optB86b-vdW put the migration barrier from 1.36 to 1.62 eV, a spread of 16% of r²SCAN's value."}, "rates": {"about": "Each is log₁₀ of a rate in s⁻¹, as ν exp(−E/kT) with that functional's energy. ν is 2.8 THz, the frequency in a sine-shaped well of the limiting hop's r²SCAN height, length and mass. That leaves out the entropy and the number of equivalent hops, which can add two or more decades, and an error of 0.1 eV is 0.75 decades at 400 °C.", "one interstitial's passages over the highest saddle": {"100 °C": {"r²SCAN": -9.4, "PBEsol": -6.3, "RPBE": -7.5, "optB86b-vdW": -5.9}, "400 °C": {"r²SCAN": 0.3, "PBEsol": 2.0, "RPBE": 1.4, "optB86b-vdW": 2.3}, "800 °C": {"r²SCAN": 4.9, "PBEsol": 5.9, "RPBE": 5.5, "optB86b-vdW": 6.1}}}, "the lowest form, in r²SCAN": {"form": "The guest lies off the sites, 0.89 Å from the nearest. Empty or shared sites: N (0.9 Å from the guest), Nb (1.8 Å from the guest), Nb (1.8 Å from the guest), Nb (1.8 Å from the guest). An atom of Nb (2.5 Å from the guest) lies off the sites, 2.11 Å from an atom of N. An atom of Nb (2.5 Å from the guest) lies off the sites, 2.11 Å from an atom of N. An atom of Nb (2.5 Å from the guest) lies off the sites, 2.11 Å from an atom of N. An atom of N (3.3 Å from the guest) lies off the sites, 2.15 Å from an atom of Nb.", "guest's nearest atoms' distances, Å": {"Nb": [2.47, 2.47, 2.47, 2.79, 2.79, 2.79]}, "guest's Bader charge, e": -0.9, "guest's Bader volume, Å³": 19.1, "guest's moment, μB": 0.0, "relaxation volume, Å³": 24.0, "atoms around the guest (x y z from it, Å)": "Nb 0.94 -2.20 0.62; Nb -2.37 0.29 0.61; Nb 1.43 1.92 0.61; Nb -0.88 -1.59 -2.11; Nb 1.82 0.04 -2.11; Nb -0.94 1.56 -2.11; N 0.00 0.00 -3.27; Nb 1.76 -0.02 2.80; Nb -0.90 -1.51 2.80; Nb -0.86 1.54 2.80; N -0.04 -3.19 -0.97; N 2.78 1.57 -0.97; N -2.75 1.63 -0.97"}, "the highest saddle, in r²SCAN": {"on a hop in which": "the guest moves 1.73 Å", "guest's nearest atoms' distances, Å": {"Nb": [2.37, 2.37, 2.7, 2.7, 2.7, 2.7], "N": [2.74, 2.74, 3.01, 3.01, 3.01, 3.01]}, "guest's Bader charge, e": -0.45, "guest's Bader volume, Å³": 16.4, "guest's moment, μB": 0.0, "relaxation volume, Å³": 20.0, "atoms around the guest (x y z from it, Å)": "Nb 0.72 -1.25 1.88; Nb -0.72 1.25 -1.87; Nb 2.23 -0.82 -1.28; Nb -0.41 -2.34 -1.28; Nb 0.41 2.34 1.28; Nb -2.23 0.82 1.28; N 1.37 -2.37 0.00; N -1.37 2.37 0.00; N -1.35 -0.74 -2.58; N 1.35 0.74 2.58; N 1.31 0.80 -2.58; N -1.32 -0.80 2.58; Nb 3.04 0.75 1.27; Nb 2.17 2.26 -1.27; Nb -2.17 -2.26 1.27; Nb -3.04 -0.75 -1.27"}, "path": {"about": "Energies here are r²SCAN's with the quicker settings, over form A, which is the lowest with the final ones. These hops can be repeated without end, and each round advances the guest by 2.65 Å along [1 0 0] on average.", "forms": {"A": {"energy, eV": 0.0, "form": "The guest lies off the sites, 0.89 Å from the nearest. Empty or shared sites: N (0.9 Å from the guest), Nb (1.8 Å from the guest), Nb (1.8 Å from the guest), Nb (1.8 Å from the guest). An atom of Nb (2.5 Å from the guest) lies off the sites, 2.11 Å from an atom of N. An atom of Nb (2.5 Å from the guest) lies off the sites, 2.11 Å from an atom of N. An atom of Nb (2.5 Å from the guest) lies off the sites, 2.11 Å from an atom of N. An atom of N (3.3 Å from the guest) lies off the sites, 2.15 Å from an atom of Nb."}, "B": {"energy, eV": 1.15, "form": "The guest lies off the sites, 1.75 Å from the nearest."}}, "hops": [{"from": "B", "to": "B", "in which": "the guest moves 1.73 Å", "top, eV": 1.69}, {"from": "B", "to": "B", "in which": "the guest moves 1.16 Å", "top, eV": 1.27}]}, "run_times": ["r²SCAN relaxation of the perfect supercell, in our DFT code (108 atoms): 61 s on 16 vCPUs (AMD EPYC).", "r²SCAN single points at the full cutoff, on the fine mesh with a search for lower electronic states, and on the coarse mesh, in our DFT code (108 atoms): 679 s on 16 vCPUs (AMD EPYC).", "single points in PBEsol, RPBE, optB86b-vdW, in our DFT code (108 atoms): 146 s on 8 vCPUs (AMD EPYC).", "relaxations of a reference crystal or molecule in each functional, in our DFT code, 8 runs (1 to 9 atoms): 7 to 87 s each on 8 vCPUs (AMD EPYC).", "a search for forms and paths with the learned potential PET-OMat-S 1.0, which only proposes structures (109 atoms): 1,129 s on 8 vCPUs (Intel Xeon).", "a stretch of the search for the lowest path, which is many r²SCAN relaxations and elastic bands, in our DFT code (109 atoms): 541 s on one H100.", "r²SCAN single points at the full cutoff, on the fine mesh with a search for lower electronic states, and on the coarse mesh, in our DFT code, 3 runs (109 atoms): 32 to 40 s each on one H100.", "single points in PBEsol, RPBE, optB86b-vdW, in our DFT code (109 atoms): 18 s on one H100."]}